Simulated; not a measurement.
{"formula": "Cs3Ag2O4", "space_group": "Cmcm", "property": "band gap", "method": {"name": "HSE06, without phonons or spin–orbit coupling", "program": "dft", "known_error": "We have no test on such magnets, and in our tests on 44 magnetic insulators of 3d metals HSE06 missed the measured gap by 0.7 eV on average."}, "notes": ["HSE06's band edges were sought on its k-mesh, at points where the ground state's bands lie at or near their edges, and where its own levels pointed to a narrower gap. So a place that symmetry doesn't fix is usually taken from those bands, and is only rough.", "Coordinates of k are in the reciprocal axes of the conventional cell.", "The remaining notes are on the crystal's structure and ground state.", "r²SCAN can choose the wrong magnetic order, or give one to a crystal that really has none."], "values": {"band_gap_eV": 2.05, "gap_type": "indirect", "valence_top_at": "zone-boundary point k = (0, 1, 0.5)", "conduction_bottom_at": "near k = (0.58, 0.04, 0.5)", "least_direct_gap_eV": 2.09, "least_direct_gap_at": "near k = (0.67, 0, 0.5)", "sizes_of_the_largest_moments_within_atomic_spheres_μB": {"Ag": 0.41, "O": 0.18}}, "structure": {"cell": {"a": 6.588, "b": 10.344, "c": 12.054}, "sites": [["Cs", "4c", 0, 0.3052, 0.25], ["Cs", "8f", 0, 0.3451, 0.5742], ["Ag", "4a", 0, 0, 0], ["Ag", "4c", 0, 0.9397, 0.25], ["O", "16h", 0.2063, 0.0638, 0.6102]], "relaxed_in": "r²SCAN", "starting_structure": "a guess, made by putting other elements into another crystal's structure, and relaxing or resizing it with learned potentials"}, "ground_state": {"method": "r²SCAN", "program": "dft", "energy_above_hull_meV_per_atom": 0, "band_gap_eV": 0.84, "magnetic_order": "antiferromagnetic"}, "run_times": {"this_property": ["HSE06 single point with band energies (18 atoms, 24 k-points, bands at 6 k-points, spin-polarised): 68 s on 16 vCPUs (AMD EPYC)."]}}